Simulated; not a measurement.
{"material": "amorphous Mg₅₇Si₄₃ oxide", "family": "silicate, aluminate and oxynitride glasses", "design": {"Al": 0, "Mg": 57, "Sr": 0, "La": 0, "Y": 0, "Sc": 0, "Ta": 0, "Ti": 0, "nitrogen": 0}, "nominal_atomic_percent": {"Mg": 23.46, "Si": 17.7, "O": 58.85}, "method": "One small cell of this glass, which a learned potential quenched from the melt. r²SCAN in the DFT code relaxed the atoms without spin, in a cell whose volume the potential had set, and HSE06 was run on the result. A gap lies between a cell's highest filled and lowest empty levels at Γ, so tail and defect states count. The formation energy is from the elements' crystals and O₂ and N₂ molecules, with no correction. The quench is many orders of magnitude faster than any real melt's, and the glass has no hydrogen or pores, so a deposited film may be denser or lighter. This composition may crystallise or unmix when it is really melted.", "check_against_measurements": "None of these values has been checked against measurements.", "atoms_in_the_cell": {"Mg": 18, "O": 46, "Si": 14}, "shows_crystalline_order": false, "formation_energy_ev_per_atom": -2.932, "r2scan_gap_ev": 4.324, "hse06_gap_ev": 5.419, "relaxation": {"converged": true, "steps": 5, "energy_change_ev": -0.072, "largest_force_left_ev_per_angstrom": 0.025}, "structure_from_the_learned_potential": {"cubic_cell_side_angstrom": 9.885, "positions_angstrom": {"Mg": [[3.606, 0.18, 5.8], [6.364, 0.94, 7.505], [6.952, 7.258, 7.864], [0.483, 1.89, 5.569], [1.58, 3.799, 2.796], [2.327, 6.609, 6.867], [9.818, 5.082, 8.021], [7.16, 3.755, 6.62], [2.182, 7.04, 1.624], [2.81, 3.438, 6.611], [9.275, 0.903, 1.952], [1.407, 9.012, 9.114], [0.737, 8.698, 4.569], [5.322, 6.492, 0.636], [7.134, 9.685, 4.832], [4.262, 9.425, 1.903], [8.115, 4.148, 0.603], [2.742, 1.682, 0.512]], "O": [[1.805, 5.183, 8.496], [6.281, 2.831, 8.139], [5.779, 4.033, 5.056], [9.366, 3.447, 9.131], [8.524, 6.396, 8.902], [9.362, 7.445, 3.811], [0.796, 1.096, 9.8], [4.989, 9.191, 4.525], [1.902, 0.624, 4.807], [3.461, 7.892, 2.766], [8.17, 8.52, 0.624], [2.768, 7.94, 5.293], [5.154, 2.487, 0.682], [3.458, 9.61, 0.058], [0.662, 2.087, 2.969], [7.817, 9.675, 2.974], [1.239, 5.715, 2.66], [2.847, 8.033, 8.094], [3.917, 3.812, 8.807], [8.761, 5.989, 1.553], [9.042, 3.659, 6.27], [0.191, 8.696, 7.631], [3.119, 1.122, 2.378], [6.02, 7.715, 1.981], [6.607, 1.625, 5.622], [6.067, 0.282, 1.29], [9.14, 4.806, 3.945], [1.293, 2.224, 7.442], [4.014, 2.165, 5.53], [3.459, 5.913, 0.607], [7.388, 9.05, 6.988], [6.394, 5.72, 6.764], [2.231, 3.589, 0.879], [5.003, 6.53, 4.533], [5.648, 2.146, 3.229], [4.609, 0.065, 7.557], [7.747, 2.364, 1.5], [3.716, 5.2, 6.367], [6.253, 4.78, 0.098], [5.394, 7.819, 9.005], [0.887, 9.477, 2.642], [1.441, 3.678, 4.986], [9.215, 0.176, 5.484], [8.772, 1.15, 7.932], [0.724, 7.563, 0.402], [0.535, 5.862, 6.237]], "Si": [[5.428, 2.43, 4.82], [4.06, 7.843, 4.275], [1.748, 0.854, 3.186], [6.239, 1.87, 1.751], [9.59, 6.101, 3.036], [9.065, 7.154, 0.349], [0.12, 4.596, 5.338], [5.165, 5.443, 5.726], [2.765, 4.69, 9.683], [8.943, 9.623, 7.041], [4.142, 8.814, 8.638], [7.058, 8.893, 1.794], [0.145, 2.05, 8.609], [5.449, 3.53, 9.324]]}}, "structure_relaxed_by_dft": {"cubic_cell_side_angstrom": 9.885, "positions_angstrom": {"Mg": [[3.62, 0.182, 5.784], [6.382, 0.95, 7.511], [6.935, 7.262, 7.861], [0.514, 1.871, 5.548], [1.571, 3.794, 2.795], [2.339, 6.611, 6.83], [9.807, 5.084, 8.009], [7.139, 3.768, 6.624], [2.177, 7.03, 1.655], [2.784, 3.45, 6.615], [9.326, 0.847, 1.909], [1.404, 8.98, 9.107], [0.739, 8.673, 4.57], [5.305, 6.494, 0.633], [7.135, 9.697, 4.821], [4.268, 9.43, 1.885], [8.114, 4.152, 0.609], [2.709, 1.664, 0.528]], "O": [[1.804, 5.142, 8.466], [6.297, 2.834, 8.158], [5.792, 4.033, 5.061], [9.381, 3.449, 9.156], [8.513, 6.415, 8.908], [9.331, 7.443, 3.823], [0.759, 1.076, 9.811], [5.002, 9.2, 4.518], [1.913, 0.61, 4.799], [3.495, 7.891, 2.753], [8.217, 8.538, 0.656], [2.781, 7.952, 5.274], [5.156, 2.487, 0.691], [3.431, 9.605, 0.046], [0.691, 2.055, 2.944], [7.831, 9.702, 2.971], [1.225, 5.715, 2.703], [2.855, 8.04, 8.061], [3.939, 3.826, 8.803], [8.768, 5.975, 1.558], [9.031, 3.768, 6.365], [0.177, 8.727, 7.637], [3.126, 1.105, 2.379], [6.066, 7.695, 1.964], [6.608, 1.638, 5.627], [6.067, 0.271, 1.297], [9.109, 4.812, 3.97], [1.269, 2.205, 7.447], [4.012, 2.179, 5.516], [3.439, 5.912, 0.591], [7.387, 9.046, 6.969], [6.356, 5.718, 6.783], [2.221, 3.578, 0.863], [5.019, 6.552, 4.555], [5.663, 2.128, 3.235], [4.616, 0.084, 7.554], [7.756, 2.36, 1.485], [3.694, 5.181, 6.322], [6.253, 4.786, 0.102], [5.387, 7.837, 9.006], [0.932, 9.439, 2.641], [1.385, 3.669, 5.001], [9.221, 0.193, 5.493], [8.73, 1.158, 7.936], [0.739, 7.527, 0.398], [0.547, 5.913, 6.211]], "Si": [[5.433, 2.436, 4.819], [4.073, 7.856, 4.266], [1.763, 0.823, 3.184], [6.25, 1.862, 1.748], [9.568, 6.101, 3.062], [9.072, 7.15, 0.361], [0.097, 4.628, 5.36], [5.154, 5.441, 5.719], [2.764, 4.678, 9.669], [8.93, 9.635, 7.041], [4.137, 8.828, 8.622], [7.079, 8.89, 1.803], [0.122, 2.04, 8.619], [5.455, 3.531, 9.336]]}}, "run_times": ["a learned potential's quench at 7 K/ps in LAMMPS, 4 melts to a run, 4 runs (401 atoms): 3,658 to 3,706 s each on 4 vCPUs (AMD EPYC).", "a learned potential's quench of 6 small cells in LAMMPS (80 atoms): 215 s on 4 vCPUs (AMD EPYC).", "r²SCAN relaxation, 6 runs (78 to 80 atoms): 11 to 20 s each on 16 vCPUs (AMD EPYC).", "r²SCAN single point, 6 runs (78 to 80 atoms): 5 to 7 s each on 16 vCPUs (AMD EPYC).", "HSE06 single point, 6 runs (78 to 80 atoms): 12 to 16 s each on 16 vCPUs (AMD EPYC)."]}